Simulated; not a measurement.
{"formula": "AlTiNbO6", "space_group": "P4_2nm", "property": "surface energy and band edges", "of": {"face": "(1 0 2)", "terminations": ["O, with AlO (out of AlO2) at 0.43 Å, O at 0.83 Å and Ti at 0.92 Å beneath it as cut", "O (out of AlO2), with Nb at 0.48 Å beneath it as cut"]}, "method": {"name": "r²SCAN on a slab", "program": "dft"}, "notes": ["The cut isn't flat, but goes round some atoms.", "The slab's two sides differ, so its energy and stress are their means, and any pair of numbers is in the order of the terminations.", "The slab is bare and stoichiometric. A learned potential (PET-OMat) chose its cut.", "The remaining notes are on the crystal's structure and ground state.", "The gap in r²SCAN is typically 20 to 30% too narrow, by our tests."], "caution": "Some of these results are doubtful; see the notes after them.", "structure": {"cell": {"a": 4.578, "c": 8.86}, "sites": [["Al", "2a", 0, 0, 0], ["Ti", "2a", 0, 0, 0.3308], ["Nb", "2a", 0, 0, 0.666], ["O", "4c", 0.1913, 0.1913, 0.1625], ["O", "4c", 0.1953, 0.1953, 0.8384], ["O", "4c", 0.2006, 0.2006, 0.4989]], "relaxed_in": "r²SCAN", "starting_structure": "a guess, made by putting other elements into a known structure and scaling its cell", "slab": {"atoms": 108, "thickness_A": 19.1, "surface_cell": {"a": 4.58, "b": 12.74, "gamma": 90.0}}}, "values": {"mean_surface_energy_J_per_m2": null, "ionisation_energy_eV": null, "electron_affinity_eV": null}, "ground_state": {"method": "r²SCAN", "program": "dft", "energy_above_hull_meV_per_atom": 36, "magnetic_order": "none"}, "notes_on_the_results": {"notes": ["As cut, the slab has an electric field inside, from a polar cut or from charge that passes between its sides, and it wasn't relaxed. Another termination of this face needn't have one. Such a field tilts a slab's levels, and makes its energy depend on its thickness. So its figures are unreliable, and none is given as a value.", "The cut breaks 6.9 Al–O (1.90 to 1.94 Å), 6.9 Nb–O (1.97 to 2.00 Å) and 3.4 Ti–O (1.94 to 1.98 Å) bonds per nm², for the two new faces together."], "on_the_method": {"known_error": "None applies, since it gives no value."}}, "run_times": {"this_property": ["The learned potential PET-OMat, first guess at the structure, which DFT may not use (18 atoms): 20 s on 4 vCPUs (AMD EPYC).", "The learned potential PET-OMat, screening and relaxations of candidate slabs, 4 runs (at most 128 atoms): from 2.0 min (1 face) to 9.2 min (13 faces) on 16 vCPUs (AMD EPYC), summing to 20 min.", "r²SCAN relaxation in a fixed cell, 4 runs (cell with vacuum): from 32 s (72 atoms, 6 k-points, 6 steps) to 83 s (108 atoms, 6 k-points, 8 steps) on 16 vCPUs (Intel Xeon), summing to 3.6 min.", "r²SCAN single point, 10 runs: from 24 s (54 atoms, 15 k-points, cell with vacuum) to 9.8 min (108 atoms, 60 k-points, cell with vacuum) on 16 vCPUs, summing to 24 min.", "r²SCAN single point, 6 runs: from 18 s (18 atoms, 96 k-points) to 63 s (72 atoms, 4 k-points, cell with vacuum) on 4 vCPUs (Intel Xeon), summing to 3.3 min.", "r²SCAN single point with band energies, 2 runs (cell with vacuum): 1.9 min (108 atoms, 12 k-points, bands at 16 k-points) and 3.7 min (90 atoms, 15 k-points, bands at 29 k-points) on 16 vCPUs (Intel Xeon).", "r²SCAN single point with band energies (18 atoms, 75 k-points, bands at 1 k-point): 14 s on 4 vCPUs (Intel Xeon).", "HSE06 single point with band energies (18 atoms, 75 k-points, bands at 1 k-point): 37 s on 16 vCPUs (Intel Xeon).", "HSE06 single point, 2 runs (cell with vacuum): 2.0 min (54 atoms, 6 k-points) and 2.2 min (72 atoms, 4 k-points) on 16 vCPUs (Intel Xeon).", "Together these used 16 vCPU-hours.", "These runs were for 4 cuts of its faces together."]}}